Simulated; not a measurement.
{"property": "how strain changes a point defect's energies", "host": "α-quartz", "formula": "SiO2", "defect": "B on a site of Si paired with F on a site of O", "symbol": "B_Si–F_O", "method": "Plane-wave PAW DFT, in a supercell of 144 sites with one k-point away from Γ, Gaussian smearing of 0.01 eV and no symmetry, at 0 K and without vibrations, dispersion or spin–orbit coupling. Each charge starts from its own lowest site, structure and spin, which a search of many sites, rebonded shapes and random moves had found in r²SCAN and HSE06, without strain and with an older build. HSE06 relaxed the atoms to 0.005 eV/Å without strain, and to 0.01 at each strain of the series. DD-r²SCAN and r²SCAN each moved the atoms again, without strain. Each method has its own lattice and elastic constants, and its cutoff's middle is 510 eV in HSE06, 570 eV in DD-r²SCAN and 570 eV in r²SCAN. DD-r²SCAN is a dielectric-dependent global hybrid on r²SCAN, whose 41.7% of exact exchange is the inverse of r²SCAN's optical permittivity. G₀W₀ gives only the slope of the host's gap, on r²SCAN's orbitals and lattice and among 4×4×2 k-points, and warned that its gap or screening isn't converged. Each relaxed cell was searched for lower electronic states. A strained one starts from the unstrained structure and magnetic order, so another form may come lower under strain. Dipoles come from the stress less the perfect supercell's, averaged over the defect's own symmetry.", "known_error": "Against measurements, and as a share of their mean size, HSE06 missed the volumes of 12 dopants in Si, Ge, GaAs and diamond by 20% on average, the pressure shifts of 16 levels in Si, Ge, GaAs and InP by 19%, and the traceless dipoles of 6 defects in Si and diamond by 26%, with every clear sign right. Most of those levels' shifts are largely the band's own. No other host was checked, and so no oxide or nitride.", "definitions": "Strain and stress are positive in tension. The conventional cell's a lies along x and its b in the plane of x and y, and tensors are listed as xx, yy, zz, yz, xz and xy. The elastic dipole is minus the formation energy's slope in the strain, with the atoms' chemical potentials fixed. The relaxation volume is that energy's slope in the pressure, where 1 Å³ is 6.24 meV/GPa. It's the crystal's change of volume at a fixed number of sites. An atom's listed neighbours are only its nearest, and may leave out bonds that are over about a tenth longer. Under biaxial strain the crystal is a film on the named plane with a free face, and under uniaxial stress a bar along the named direction with free sides, both by linear elasticity. Slopes are for the printed orientation under each equivalent plane or direction. The series takes at each sign the one that lowers the energy most, as if the defect could turn. The values hold only for the printed form and its copies under the host's symmetry. Any form on an unlike site or along an unlike bond wasn't strained, though it can lie close in energy and have slopes of the other sign.", "notes": ["In this host relaxation volumes, and the slopes that follow from them, can depend on the supercell's size. In r²SCAN a larger supercell changed 5 of 14 tested states' relaxation volumes in this host by 12 to 26%.", "By the search it can also take the charge -2, at which it wasn't strained."], "host_crystal": {"space_group": "P3_221", "a_b_c_Å": {"HSE06": [4.982, 4.982, 5.467], "DD-r²SCAN": [4.904, 4.904, 5.392], "r²SCAN": [4.919, 4.919, 5.416]}, "volume_per_atom_Å3": {"HSE06": 13.06, "DD-r²SCAN": 12.48, "r²SCAN": 12.61}, "bulk_modulus_GPa": {"HSE06": 32, "DD-r²SCAN": 36, "r²SCAN": 38}, "elastic_constants_in_HSE06_GPa": {"C11": 87, "C12": -3, "C13": 7, "C14": 20, "C24": -20, "C33": 94, "C44": 55, "C56": 20, "C66": 45}, "band_gap_eV": {"HSE06": 7.7, "DD-r²SCAN": 10.63, "r²SCAN": 6.61}, "gap_under_pressure_meV_per_GPa": {"HSE06": 105.0, "DD-r²SCAN": 129.0, "r²SCAN": 93.1, "G₀W₀": 77.2}}, "states": [{"charge": 0, "net_spin_μB": 0, "structure_in_HSE06": {"point_group_within_0.1_Å": "1", "in_words": "One B has 3 O at 1.36 to 1.37 Å, and lies 0.65 Å from a site of Si, which in the perfect crystal has 4 neighbours at a mean 1.61 Å. One F has 1 Si at 1.58 Å, and lies 0.29 Å from a site of O, which in the perfect crystal has 2 neighbours at a mean 1.61 Å.", "nearest_atoms_Å": ["B -0.01 -0.94 -0.88", "F 0.08 0.96 0.81", "O -0.37 -1.78 0.13", "O -0.93 -0.24 -1.61", "O 1.31 -0.82 -1.18", "Si 1.15 1.95 1.43"]}, "Bader_charges_and_volumes_in_HSE06": "B +2.45 e and 1.4 Å³; F -0.87 e and 17.0 Å³; the perfect host's O -1.68 e and 18.2 Å³; the perfect host's Si +3.35 e and 2.7 Å³", "elastic_dipole_eV": {"HSE06": [-3.0, 0.5, -0.7, 3.0, 1.1, 0.7], "DD-r²SCAN": [-3.1, -0.4, -1.0, 2.9, 0.9, 0.2], "r²SCAN": [-2.9, -0.5, -0.9, 3.0, 0.8, 0.1]}, "relaxation_volume_Å3": {"HSE06": -5.5, "DD-r²SCAN": -6.7, "r²SCAN": -6.1}, "slopes_of_the_formation_energy": {"meV_per_%_of_biaxial_strain": {"(0 0 1)": {"HSE06": 24, "DD-r²SCAN": 33, "r²SCAN": 31}}, "meV_per_%_of_strain_under_uniaxial_stress": {"[1 0 0]": {"HSE06": 41, "DD-r²SCAN": 41, "r²SCAN": 38}, "[1 1 0]": {"HSE06": -6, "DD-r²SCAN": 2, "r²SCAN": 2}, "[0 1 0]": {"HSE06": 0, "DD-r²SCAN": -1, "r²SCAN": 0}}}}], "agreement_of_the_methods": "Each of the defect's volumes and slopes has 3 methods. Of the 3 that aren't close to zero, they agree on every sign, and their range is a median 18% of the largest size.", "series_in_HSE06": {"hydrostatic_pressure": {"volume_change_%": [-1.5, 0.0, 1.5], "pressure_GPa": [0.52, 0.0, -0.45], "band_gap_eV": [7.754, 7.702, 7.649], "charge_0": {"change_in_formation_energy_meV": [-19, 0, 18], "mean_distance_from_B_to_its_3_nearest_O_Å": [1.365, 1.365, 1.365], "mean_distance_from_F_to_its_1_nearest_Si_Å": [1.577, 1.577, 1.578]}}, "biaxial_strain_on_(0 0 1)": {"strain_%": [-2.0, -1.0, 0.0, 1.0, 2.0], "stress_GPa": [-1.82, -0.88, 0.0, 0.78, 1.53], "volume_change_per_unit_strain": 1.85, "band_gap_eV": [7.834, 7.768, 7.702, 7.633, 7.55], "charge_0": {"change_in_formation_energy_meV": [-63, -29, 0, 24, 43], "mean_distance_from_B_to_its_3_nearest_O_Å": [1.364, 1.365, 1.365, 1.365, 1.366], "mean_distance_from_F_to_its_1_nearest_Si_Å": [1.577, 1.577, 1.577, 1.578, 1.578]}}, "uniaxial_stress_along_[1 0 0]_unless_another_is_named": {"strain_%": [-1.0, 0.0, 1.0], "stress_GPa": [-0.8, 0.0, 0.8], "volume_change_per_unit_strain": 0.89, "band_gap_eV": [7.733, 7.702, 7.657], "charge_0": {"direction": ["[1 0 0]", null, "[1 1 0]"], "change_in_formation_energy_meV": [-41, 0, -10], "mean_distance_from_B_to_its_3_nearest_O_Å": [1.364, 1.365, 1.365], "mean_distance_from_F_to_its_1_nearest_Si_Å": [1.577, 1.577, 1.577]}}}, "run_times": ["HSE06 relaxation and search for lower states of the perfect supercell, in the DFT code (144 atoms): 24 s on one H200.", "HSE06 relaxation and search for lower states, in the DFT code (144 atoms): 25 s on one H200.", "HSE06 relaxations and searches for lower states under strain of the perfect supercell, in the DFT code, 2 runs (144 atoms): 36 to 37 s each on one H100.", "HSE06 relaxations and searches for lower states under strain of the perfect supercell, in the DFT code, 2 runs (144 atoms): 39 to 68 s each on one H200.", "HSE06 relaxations and searches for lower states under strain, in the DFT code (144 atoms): 172 s on one H200.", "DD-r²SCAN relaxation and search for lower states of the perfect supercell, in the DFT code (144 atoms): 47 s on one H200.", "DD-r²SCAN relaxation and search for lower states, in the DFT code (144 atoms): 45 s on one H200.", "r²SCAN relaxation and search for lower states of the perfect supercell, in the DFT code (144 atoms): 97 s on 8 vCPUs (AMD EPYC).", "r²SCAN relaxation and search for lower states, in the DFT code (144 atoms): 109 s on 8 vCPUs (AMD EPYC)."]}